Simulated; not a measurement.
{"series": "Diffusion of Cu along the (10-13)[1-210] symmetric tilt boundary of metals", "what_changes": "the host", "about": "These values are gathered from the members' own records, and the series may have further members that aren't given here. A pair of members is compared in the methods that have both. The methods disagree on it if two put it in opposite orders, each by more than any stated margin, and it's otherwise too close to tell if one is within that margin. Signs are counted likewise. A percentage is null where the mean size is within the margin. Agreement between methods doesn't show that they're right.", "quantities": [{"quantity": "activation energy in the easiest direction, in eV", "methods_and_checks": [{"for": ["Co (hcp)"], "about": "Each activation energy counts from the lowest state in its own cell, so a boundary that binds the mover can have a higher one than the crystal and still carry more. H, B, C, N and O were made to travel only as interstitials. This sort missed its lab check, of activation energies in metals. Differences between guests in one metal were off by 0.41 eV, or 148% of their measured size. Differences between metals' self-diffusion were off by 0.50 eV, or 54% of their measured size. Most guests' measurements are of the triple product, which includes segregation, and were compared with the route's top over the guest in the perfect crystal. The median of three of our higher-energy boundaries stood for a polycrystal. Each was taken in its easiest direction, though a real polycrystal needs the harder ones too."}, {"for": ["Ru (hcp)"], "about": "r²SCAN forms and saddles in the DFT code, from a learned potential's search, with the other methods as single points on those structures, scaled to their own lattices. They're at 0 K, with one defect in a small periodic cell. Each activation energy counts from the lowest state in its own cell, so a boundary that binds the mover can have a higher one than the crystal and still carry more. H, B, C, N and O were made to travel only as interstitials. This sort missed its lab check, of activation energies in metals. Differences between guests in one metal were off by 0.41 eV, or 148% of their measured size. Differences between metals' self-diffusion were off by 0.50 eV, or 54% of their measured size. Most guests' measurements are of the triple product, which includes segregation, and were compared with the route's top over the guest in the perfect crystal. The median of three of our higher-energy boundaries stood for a polycrystal. Each was taken in its easiest direction, though a real polycrystal needs the harder ones too."}], "members": [{"member": "Co (hcp)"}, {"member": "Ru (hcp)", "r²SCAN": 3.1, "PBEsol": 3.31, "RPBE": 2.9}]}, {"quantity": "segregation energy of the lowest state, in eV (negative where it's bound)", "methods_and_checks": [{"for": ["Co (hcp)"], "about": "Each activation energy counts from the lowest state in its own cell, so a boundary that binds the mover can have a higher one than the crystal and still carry more. H, B, C, N and O were made to travel only as interstitials. This sort missed its lab check, of activation energies in metals. Differences between guests in one metal were off by 0.41 eV, or 148% of their measured size. Differences between metals' self-diffusion were off by 0.50 eV, or 54% of their measured size. Most guests' measurements are of the triple product, which includes segregation, and were compared with the route's top over the guest in the perfect crystal. The median of three of our higher-energy boundaries stood for a polycrystal. Each was taken in its easiest direction, though a real polycrystal needs the harder ones too."}, {"for": ["Ru (hcp)"], "about": "r²SCAN forms and saddles in the DFT code, from a learned potential's search, with the other methods as single points on those structures, scaled to their own lattices. They're at 0 K, with one defect in a small periodic cell. Each activation energy counts from the lowest state in its own cell, so a boundary that binds the mover can have a higher one than the crystal and still carry more. H, B, C, N and O were made to travel only as interstitials. This sort missed its lab check, of activation energies in metals. Differences between guests in one metal were off by 0.41 eV, or 148% of their measured size. Differences between metals' self-diffusion were off by 0.50 eV, or 54% of their measured size. Most guests' measurements are of the triple product, which includes segregation, and were compared with the route's top over the guest in the perfect crystal. The median of three of our higher-energy boundaries stood for a polycrystal. Each was taken in its easiest direction, though a real polycrystal needs the harder ones too."}], "members": [{"member": "Co (hcp)"}, {"member": "Ru (hcp)"}]}, {"quantity": "activation energy in the easiest direction less the perfect crystal's, in eV", "methods_and_checks": [{"for": ["Co (hcp)"], "about": "Each activation energy counts from the lowest state in its own cell, so a boundary that binds the mover can have a higher one than the crystal and still carry more. H, B, C, N and O were made to travel only as interstitials. This sort missed its lab check, of activation energies in metals. Differences between guests in one metal were off by 0.41 eV, or 148% of their measured size. Differences between metals' self-diffusion were off by 0.50 eV, or 54% of their measured size. Most guests' measurements are of the triple product, which includes segregation, and were compared with the route's top over the guest in the perfect crystal. The median of three of our higher-energy boundaries stood for a polycrystal. Each was taken in its easiest direction, though a real polycrystal needs the harder ones too."}, {"for": ["Ru (hcp)"], "about": "r²SCAN forms and saddles in the DFT code, from a learned potential's search, with the other methods as single points on those structures, scaled to their own lattices. They're at 0 K, with one defect in a small periodic cell. Each activation energy counts from the lowest state in its own cell, so a boundary that binds the mover can have a higher one than the crystal and still carry more. H, B, C, N and O were made to travel only as interstitials. This sort missed its lab check, of activation energies in metals. Differences between guests in one metal were off by 0.41 eV, or 148% of their measured size. Differences between metals' self-diffusion were off by 0.50 eV, or 54% of their measured size. Most guests' measurements are of the triple product, which includes segregation, and were compared with the route's top over the guest in the perfect crystal. The median of three of our higher-energy boundaries stood for a polycrystal. Each was taken in its easiest direction, though a real polycrystal needs the harder ones too."}], "members": [{"member": "Co (hcp)"}, {"member": "Ru (hcp)", "r²SCAN": -1.64, "PBEsol": -1.71, "RPBE": -1.53}]}, {"quantity": "activation energy of that mover's dilute flux in the easiest direction less the perfect crystal's, in eV (with the segregation energy counted)", "methods_and_checks": [{"for": ["Co (hcp)"], "about": "Each activation energy counts from the lowest state in its own cell, so a boundary that binds the mover can have a higher one than the crystal and still carry more. H, B, C, N and O were made to travel only as interstitials. This sort missed its lab check, of activation energies in metals. Differences between guests in one metal were off by 0.41 eV, or 148% of their measured size. Differences between metals' self-diffusion were off by 0.50 eV, or 54% of their measured size. Most guests' measurements are of the triple product, which includes segregation, and were compared with the route's top over the guest in the perfect crystal. The median of three of our higher-energy boundaries stood for a polycrystal. Each was taken in its easiest direction, though a real polycrystal needs the harder ones too."}, {"for": ["Ru (hcp)"], "about": "r²SCAN forms and saddles in the DFT code, from a learned potential's search, with the other methods as single points on those structures, scaled to their own lattices. They're at 0 K, with one defect in a small periodic cell. Each activation energy counts from the lowest state in its own cell, so a boundary that binds the mover can have a higher one than the crystal and still carry more. H, B, C, N and O were made to travel only as interstitials. This sort missed its lab check, of activation energies in metals. Differences between guests in one metal were off by 0.41 eV, or 148% of their measured size. Differences between metals' self-diffusion were off by 0.50 eV, or 54% of their measured size. Most guests' measurements are of the triple product, which includes segregation, and were compared with the route's top over the guest in the perfect crystal. The median of three of our higher-energy boundaries stood for a polycrystal. Each was taken in its easiest direction, though a real polycrystal needs the harder ones too."}], "members": [{"member": "Co (hcp)"}, {"member": "Ru (hcp)", "r²SCAN": -2.24, "PBEsol": -2.33, "RPBE": -2.09}]}]}